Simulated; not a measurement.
{"material": "Fm-3m Ar(110) on F-43m InP(110)", "family": "junctions of semiconductors and insulators", "design": {"substrate": "InP", "film": "Ar", "fit": 1}, "method": "One abrupt interface between two stoichiometric slabs in vacuum, at 0 K, with the film strained to the substrate. Indices are on the axes of each space group's standard setting. Each crystal was relaxed beforehand in r²SCAN+rVV10 in VASP. The learned potential PET-MAD ranked its faces and endings, and with D3 chose the arrangement, and but for magnetic metals and some other magnets set the film's thinning and inner displacements and each slab's far face, which DFT holds as they are. r²SCAN+rVV10 in our DFT code (PAW, 480 eV, dipole correction) relaxed up to 6 Å on each side of the interface, and the same atoms of each slab alone, for up to three pairs of endings. The values are those of the pair with the highest work of separation less the cost of its two cuts, which is the potential's less what the bare slabs gain in DFT. Band edges are those of the unstrained bulk crystals in HSE06, plus any spin–orbit shift from r²SCAN in VASP, lined up by the atoms' potentials in each slab's middle, and followed to the interface along any field there.", "check_against_measurements": {"summary": "The valence offsets were compared with published measurements on 103 pairs, whatever face was measured, and the conduction offsets on 40, many of them derived from measured gaps. They were 0.91 and 0.93 eV off (root mean square). Half of the valence offsets were within 0.38 eV, but 19 missed by over 1 eV, and the worst by 3.9 eV. Sorted afterwards, those with a face that is said to be made neutral by a partly filled plane, or with a warning of a field, did no better than predicting no change, and those with a gap of over 6 eV were about 1.2 eV off. The work and the dipole are unchecked. About a fifth of the library was added after this comparison: most of its magnets, ordered alloys and semimetals, every crystal of over 24 atoms, and those with Pr, Nd or a noble gas.", "properties": {"valence offset": {"bar": "missed, with a mean error in a change of 0.92 eV, against a bar of 0.35 and 1.76 for predicting no change", "least_change_taken_as_resolved": "0.95 eV"}, "conduction offset": {"bar": "missed, with a mean error in a change of 0.70 eV, against a bar of 0.35 and 1.42 for predicting no change", "least_change_taken_as_resolved": "0.95 eV"}}}, "known_limit": "Our DFT code often warns that a k-mesh, which is shifted off Γ, lacks the crystal's symmetry. For 107 bulk crystals with that warning, the HSE06 gaps were within 0.1 eV of VASP's. Its effect on the slabs is untested.", "warnings": ["Nothing tests how far the two crystals would react in time, or whether this interface could be grown. Other faces, endings or oxygen contents can give very different values."], "caution": "Some of these results are doubtful; see the notes after them.", "substrate": {"formula": "InP", "space_group": "F-43m", "lattice_lengths_A": [5.886, 5.886, 5.886], "face": "(110)", "cells_in_the_ending": 1, "outer_planes_before_relaxing": "InP, InP at 2.1 Å", "on_the_relaxed_bare_face": "each element's outermost atom lies at a depth of 0.0 Å for P and 0.7 Å for In", "hse06_gap_eV": 1.38, "r2scan_rvv10_gap_without_spin_orbit_coupling_eV": 1.06, "spin_orbit_coupling_included": true, "bare_ionisation_energy_eV": 5.61, "bare_electron_affinity_eV": 4.23}, "film": {"formula": "Ar", "space_group": "Fm-3m", "lattice_lengths_A": [5.176, 5.176, 5.176], "face": "(110)", "cells_in_the_ending": 1, "outer_planes_before_relaxing": "Ar, Ar at 1.8 Å", "note": "The lattice lengths are the unstrained crystal's, and the bare levels the strained film's.", "hse06_gap_eV": 10.41, "r2scan_rvv10_gap_without_spin_orbit_coupling_eV": 9.53, "spin_orbit_coupling_included": false, "bare_ionisation_energy_eV": 10.89, "bare_electron_affinity_eV": 0.48}, "fit": "4 cells of Ar(110) on 3 of InP(110), with [1-10] along [1-1-2], in 73.5 Å² and 106 atoms; the film is strained by −1.5% and −1.5% in the plane and +2.1% along its normal", "values": {"valence_offset_eV": -5.57, "conduction_offset_eV": 3.46, "work_of_separation_J_per_m2": 0.11, "shortest_distance_across_A": 3.54, "interface_dipole_eV": -0.29, "alignment": "straddling (type I), with the lower conduction edge in InP and the higher valence edge in InP"}, "standard_errors": {}, "definitions": {"valence_offset_eV": "The film's valence edge less the substrate's.", "conduction_offset_eV": "The film's conduction edge less the substrate's.", "work_of_separation_J_per_m2": "The energy to part the interface into two relaxed slabs, with the film still strained.", "shortest_distance_across_A": "The shortest distance between an atom of the substrate and one of the film.", "interface_dipole_eV": "How far joining raises the film's levels against the substrate's, from where a common vacuum level puts them."}, "search": ["the learned potential PET-MAD, with D3's dispersion, relaxed 32 placings, and has a work of separation of 0.09 J/m² for this one", "InP ends, before relaxing and in one cell of its face, in InP, InP at 2.1 Å"], "other_endings": [], "bonding": "shortest distance across 3.54 Å (Ar–In, the film's atom first); contacts within 1.17 times their covalent radii and 0.7 Å of both atoms' shortest: none", "structure": {"cell_A": [[4.162, 5.886, 0.0], [-8.324, 5.886, 0.0], [0.0, 0.0, 56.0]], "symbols": "In P In P In P In P In P In P In P In P In P In P In P In P In P In P In P In P In P In P In P In P In P In P In P In P In P In P In P In P In P In P In P In P In P Ar Ar Ar Ar Ar Ar Ar Ar Ar Ar Ar Ar Ar Ar Ar Ar Ar Ar Ar Ar Ar Ar Ar Ar Ar Ar Ar Ar Ar Ar Ar Ar Ar Ar Ar Ar Ar Ar Ar Ar", "substrate_atoms": 66, "positions_from_the_learned_potential_A": [[-4.16, 5.47, 7.55], [-2.08, 10.12, 6.89], [-2.08, 8.82, 9.11], [-4.16, 7.35, 9.21], [-4.16, 5.87, 11.3], [-2.08, 10.27, 11.24], [-2.08, 8.83, 13.35], [-4.16, 7.36, 13.35], [-4.16, 5.89, 15.43], [-2.08, 10.3, 15.43], [-2.08, 8.83, 17.51], [-4.16, 7.36, 17.51], [-4.16, 5.89, 19.59], [-2.08, 10.3, 19.59], [-2.08, 8.83, 21.67], [-4.16, 7.36, 21.67], [-4.16, 5.87, 23.73], [-2.08, 10.27, 23.78], [-2.09, 8.82, 25.91], [-4.16, 7.35, 25.82], [-4.17, 5.47, 27.48], [-2.09, 10.14, 28.12], [-4.16, 11.35, 7.55], [2.08, 4.23, 6.89], [-6.24, 8.82, 9.11], [0.0, 1.47, 9.21], [-4.16, 11.75, 11.3], [2.08, 4.38, 11.24], [2.08, 2.94, 13.35], [0.0, 1.47, 13.35], [0.0, 0.0, 15.43], [2.08, 4.41, 15.43], [2.08, 2.94, 17.51], [0.0, 1.47, 17.51], [0.0, 0.0, 19.59], [2.08, 4.41, 19.59], [2.08, 2.94, 21.67], [0.0, 1.47, 21.67], [-4.16, 11.75, 23.72], [2.08, 4.38, 23.78], [-6.25, 8.82, 25.91], [-0.01, 1.47, 25.81], [-4.18, 11.36, 27.47], [2.07, 4.25, 28.12], [-0.0, 5.47, 7.55], [-2.08, 4.23, 6.89], [-2.08, 2.93, 9.11], [0.0, 7.35, 9.21], [0.0, 5.87, 11.3], [-2.08, 4.38, 11.24], [-2.08, 2.94, 13.35], [-0.0, 7.36, 13.35], [0.0, 5.89, 15.43], [-2.08, 4.41, 15.43], [-2.08, 2.94, 17.51], [-0.0, 7.36, 17.51], [0.0, 5.89, 19.59], [-2.08, 4.41, 19.59], [-2.08, 2.94, 21.67], [-0.0, 7.36, 21.67], [-0.0, 5.87, 23.73], [-2.08, 4.39, 23.78], [-2.08, 2.94, 25.91], [-0.01, 7.36, 25.82], [-0.01, 5.48, 27.47], [-2.08, 4.24, 28.12], [-2.13, 4.24, 49.11], [-5.25, 4.24, 47.13], [-2.13, 4.22, 45.19], [-5.24, 4.23, 43.16], [-2.12, 4.23, 41.29], [-5.24, 4.23, 39.42], [-2.12, 4.23, 37.56], [-5.28, 4.29, 35.57], [-2.57, 4.64, 31.9], [-0.25, 7.58, 30.48], [-6.29, 7.19, 49.11], [-1.09, 1.29, 47.13], [-6.29, 7.16, 45.19], [-1.08, 1.28, 43.16], [-6.28, 7.17, 41.29], [-1.08, 1.28, 39.42], [-6.28, 7.17, 37.56], [0.09, 0.76, 34.57], [-6.21, 4.72, 32.1], [-0.25, 1.35, 30.82], [-0.05, 7.19, 49.11], [-3.17, 7.18, 47.13], [-0.05, 7.16, 45.19], [-3.16, 7.17, 43.16], [-0.04, 7.17, 41.29], [-3.16, 7.17, 39.42], [-0.04, 7.17, 37.56], [-2.39, 6.56, 34.82], [0.95, 7.67, 33.97], [-4.2, 7.55, 30.49], [-4.21, 10.13, 49.11], [0.99, 4.24, 47.13], [-4.21, 10.11, 45.19], [1.0, 4.23, 43.16], [-4.2, 10.11, 41.29], [1.0, 4.23, 39.42], [-4.2, 10.11, 37.56], [0.72, 4.26, 35.49], [-4.8, 8.89, 33.79], [1.04, 4.57, 31.85]], "relaxed_positions_A": [[-4.16, 5.47, 7.55], [-2.08, 10.12, 6.89], [-2.08, 8.82, 9.11], [-4.16, 7.35, 9.21], [-4.16, 5.87, 11.3], [-2.08, 10.27, 11.24], [-2.08, 8.83, 13.35], [-4.16, 7.36, 13.35], [-4.16, 5.89, 15.43], [-2.08, 10.3, 15.43], [-2.08, 8.83, 17.51], [-4.16, 7.36, 17.51], [-4.16, 5.89, 19.59], [-2.08, 10.3, 19.59], [-2.08, 8.83, 21.67], [-4.16, 7.36, 21.67], [-4.17, 5.87, 23.74], [-2.09, 10.27, 23.79], [-2.09, 8.84, 25.94], [-4.16, 7.36, 25.83], [-4.17, 5.48, 27.51], [-2.09, 10.13, 28.15], [-4.16, 11.35, 7.55], [2.08, 4.23, 6.89], [-6.24, 8.82, 9.11], [0.0, 1.47, 9.21], [-4.16, 11.75, 11.3], [2.08, 4.38, 11.24], [2.08, 2.94, 13.35], [0.0, 1.47, 13.35], [0.0, 0.0, 15.43], [2.08, 4.41, 15.43], [2.08, 2.94, 17.51], [0.0, 1.47, 17.51], [0.0, 0.0, 19.59], [2.08, 4.41, 19.59], [2.08, 2.94, 21.67], [0.0, 1.47, 21.67], [-4.17, 11.76, 23.74], [2.08, 4.39, 23.79], [-6.24, 8.84, 25.93], [-0.0, 1.48, 25.82], [-4.17, 11.37, 27.5], [2.08, 4.23, 28.15], [-0.0, 5.47, 7.55], [-2.08, 4.23, 6.89], [-2.08, 2.93, 9.11], [0.0, 7.35, 9.21], [0.0, 5.87, 11.3], [-2.08, 4.38, 11.24], [-2.08, 2.94, 13.35], [0.0, 7.36, 13.35], [0.0, 5.89, 15.43], [-2.08, 4.41, 15.43], [-2.08, 2.94, 17.51], [0.0, 7.36, 17.51], [0.0, 5.89, 19.59], [-2.08, 4.41, 19.59], [-2.08, 2.94, 21.67], [0.0, 7.36, 21.67], [-0.0, 5.87, 23.74], [-2.09, 4.39, 23.78], [-2.08, 2.95, 25.93], [-0.0, 7.37, 25.82], [-0.01, 5.48, 27.5], [-2.08, 4.23, 28.15], [-2.17, 4.26, 49.02], [-5.29, 4.25, 47.04], [-2.17, 4.24, 45.1], [-5.28, 4.24, 43.07], [-2.16, 4.24, 41.2], [-5.28, 4.24, 39.34], [-2.16, 4.24, 37.47], [-5.31, 4.28, 35.55], [-2.55, 4.63, 31.88], [-0.25, 7.56, 30.4], [-6.33, 7.2, 49.02], [-1.13, 1.31, 47.04], [-6.33, 7.18, 45.1], [-1.12, 1.3, 43.07], [-6.32, 7.19, 41.2], [-1.12, 1.3, 39.34], [-6.32, 7.19, 37.47], [0.11, 0.71, 34.52], [-6.2, 4.7, 32.06], [-0.3, 1.34, 30.71], [-0.09, 7.2, 49.02], [-3.21, 7.19, 47.04], [-0.09, 7.18, 45.1], [-3.2, 7.19, 43.07], [-0.08, 7.19, 41.2], [-3.2, 7.19, 39.34], [-0.08, 7.19, 37.47], [-2.39, 6.57, 34.83], [0.95, 7.68, 33.95], [-4.21, 7.53, 30.4], [-4.25, 10.15, 49.02], [0.95, 4.25, 47.04], [-4.25, 10.12, 45.1], [0.96, 4.24, 43.07], [-4.24, 10.13, 41.2], [0.96, 4.24, 39.34], [-4.24, 10.13, 37.47], [0.75, 4.29, 35.5], [-4.78, 8.85, 33.81], [1.05, 4.57, 31.86]], "largest_force_eV_per_A": 0.046}, "notes_on_the_results": {"warnings": ["The joined cell has rearranged, moving an atom of Ar in Ar by 3.1 Å, and another search could end elsewhere.", "Alone, the slab of Ar has rearranged, moving an atom of Ar by 1.5 Å. Its bare levels are that slab's, and the work is measured against it."]}, "run_times": ["structure search with the learned potential PET-MAD and D3 (106 atoms): 154 s on 16 vCPUs (AMD EPYC).", "r²SCAN+rVV10 potentials and edges of a bulk crystal in our DFT code, 2 runs (1 to 2 atoms): 9 to 13 s each on 16 vCPUs (Intel Xeon).", "HSE06 band edges of a bulk crystal in our DFT code, 2 runs (1 to 2 atoms): 5 to 19 s each on 16 vCPUs (AMD EPYC, Intel Xeon).", "r²SCAN+rVV10 relaxation of a slab in our DFT code, 3 runs (40 to 106 atoms): 37 to 192 s each on 16 vCPUs (Intel Xeon).", "r²SCAN+rVV10 single point of a slab in our DFT code, 3 runs (40 to 106 atoms): 39 to 74 s each on 16 vCPUs (AMD EPYC, Intel Xeon)."]}